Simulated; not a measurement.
{"series": "On NiCl₂(10-14) with one added NiCl₂ unit, one Ni atom takes one NH₃ after another", "what_changes": "their number", "about": "These values are gathered from the members' own records, and the series may have further members that aren't given here. A pair of members is compared in the methods that have both. The methods disagree on it if two put it in opposite orders, each by more than any stated margin, and it's otherwise too close to tell if one is within that margin. Signs are counted likewise. A percentage is null where the mean size is within the margin. Agreement between methods doesn't show that they're right.", "quantities": [{"quantity": "the energy to take up the last ligand, in eV", "methods_and_checks": ["A model of a step in thermal atomic layer etching. Materials and reagents are varied systematically, so this pair needn't be a known or workable etch. Each value is the energy of its equation's right side less the left, so a large positive one is a very unfavourable step. What isn't in square brackets is a gas. Each gas is the one written molecule, though some would condense or form dimers, as those of Al and Ga do strongly. Plane-wave PAW DFT, with no zero-point terms. Learned potentials proposed the structures, r²SCAN+rVV10 converged them, and any other method is a single point on those. RPBE has no dispersion term, so can put a state that dispersion binds, as it does a large adsorbed molecule, far too high. This sort of step hasn't been checked against measurements on surfaces. With two or more ligands on the atom, one search alone can miss a far lower form. "], "members": [{"member": "1", "note": "[surface] + NH₃ → [Ni with 1 NH₃]. It starts from a rebuilt surface, 0.07 eV below the prepared one in r²SCAN+rVV10, in which the Ni atom has moved 2.9 Å and has 4 Cl as neighbours. With 1 NH₃, the Ni atom has moved 5.3 Å from its place in the rebuilt surface. RPBE and rev-vdW-DF2 are less sure here.", "r²SCAN+rVV10": -1.72, "HSE06-D3(BJ)": -1.73, "rev-vdW-DF2": -1.61, "RPBE": -1.06, "ωB97M-V": -1.74}, {"member": "2", "note": "[Ni with 1 NH₃] + NH₃ → [Ni with 2 NH₃]. It starts from a rebuilt surface, 0.07 eV below the prepared one in r²SCAN+rVV10, in which the Ni atom has moved 2.9 Å and has 4 Cl as neighbours. With 1 NH₃, the Ni atom has moved 5.3 Å from its place in the rebuilt surface. With 2 NH₃, a form with a ligand on a neighbouring atom may lie lower. With 2 NH₃, the Ni atom has moved 5.1 Å from its place in the rebuilt surface. rev-vdW-DF2 is less sure here.", "r²SCAN+rVV10": -1.28, "HSE06-D3(BJ)": -1.2, "rev-vdW-DF2": -1.09, "RPBE": -0.58, "ωB97M-V": -1.29}], "agreement": {"margin": 0.03, "all methods but RPBE": {"on_each_member's_sign": {"agree": 2, "disagree": 0}, "on_each_pair's_order": {"agree": 1, "disagree": 0}}, "all methods": {"on_each_member's_sign": {"agree": 2, "disagree": 0}, "on_each_pair's_order": {"agree": 1, "disagree": 0}}, "HSE06-D3(BJ) against r²SCAN+rVV10": {"on_each_member's_sign": {"agree": 2, "disagree": 0}, "on_each_pair's_order": {"agree": 1, "disagree": 0}, "mean_difference": 0.035, "mean_absolute_difference_as_percent_of_the_mean_size": 3.0, "mean_absolute_difference_in_changes_between_members_as_percent_of_their_mean_size": 20.5}, "rev-vdW-DF2 against r²SCAN+rVV10": {"on_each_member's_sign": {"agree": 2, "disagree": 0}, "on_each_pair's_order": {"agree": 1, "disagree": 0}, "mean_difference": 0.15, "mean_absolute_difference_as_percent_of_the_mean_size": 10.0, "mean_absolute_difference_in_changes_between_members_as_percent_of_their_mean_size": 18.2}, "ωB97M-V against r²SCAN+rVV10": {"on_each_member's_sign": {"agree": 2, "disagree": 0}, "on_each_pair's_order": {"agree": 1, "disagree": 0}, "mean_difference": -0.015, "mean_absolute_difference_as_percent_of_the_mean_size": 1.0, "mean_absolute_difference_in_changes_between_members_as_percent_of_their_mean_size": 2.3}, "RPBE against r²SCAN+rVV10": {"on_each_member's_sign": {"agree": 2, "disagree": 0}, "on_each_pair's_order": {"agree": 1, "disagree": 0}, "mean_difference": 0.68, "mean_absolute_difference_as_percent_of_the_mean_size": 45.3, "mean_absolute_difference_in_changes_between_members_as_percent_of_their_mean_size": 9.1}}}, {"quantity": "the energy for the atom to leave with its ligands, in eV", "methods_and_checks": ["A model of a step in thermal atomic layer etching. Materials and reagents are varied systematically, so this pair needn't be a known or workable etch. Each value is the energy of its equation's right side less the left, so a large positive one is a very unfavourable step. What isn't in square brackets is a gas. Each gas is the one written molecule, though some would condense or form dimers, as those of Al and Ga do strongly. Plane-wave PAW DFT, with no zero-point terms. Learned potentials proposed the structures, r²SCAN+rVV10 converged them, and any other method is a single point on those. RPBE has no dispersion term, so can put a state that dispersion binds, as it does a large adsorbed molecule, far too high. This sort of step hasn't been checked against measurements on surfaces. With two or more ligands on the atom, one search alone can miss a far lower form. "], "members": [{"member": "1", "note": "[Ni with 1 NH₃] → [vacancy] + NiCl₂(NH₃). It starts from a rebuilt surface, 0.07 eV below the prepared one in r²SCAN+rVV10, in which the Ni atom has moved 2.9 Å and has 4 Cl as neighbours. With 1 NH₃, the Ni atom has moved 5.3 Å from its place in the rebuilt surface. rev-vdW-DF2 is less sure here.", "r²SCAN+rVV10": 1.95, "HSE06-D3(BJ)": 1.88, "rev-vdW-DF2": 1.6, "RPBE": 0.35, "ωB97M-V": 1.95}, {"member": "2", "note": "[Ni with 2 NH₃] → [vacancy] + NiCl₂(NH₃)₂. It starts from a rebuilt surface, 0.07 eV below the prepared one in r²SCAN+rVV10, in which the Ni atom has moved 2.9 Å and has 4 Cl as neighbours. With 2 NH₃, a form with a ligand on a neighbouring atom may lie lower. With 2 NH₃, the Ni atom has moved 5.1 Å from its place in the rebuilt surface. In r²SCAN+rVV10 another spin of NiCl₂(NH₃)₂ lies within 0.3 eV, which the other methods didn't calculate and may prefer. The Ni ion's spin changes, on which methods differ much. rev-vdW-DF2 is less sure here.", "r²SCAN+rVV10": 2.06, "HSE06-D3(BJ)": 2.11, "rev-vdW-DF2": 1.13, "RPBE": -0.07, "ωB97M-V": 2.22}], "agreement": {"margin": 0.03, "all methods but RPBE": {"on_each_member's_sign": {"agree": 2, "disagree": 0}, "on_each_pair's_order": {"agree": 0, "disagree": 1}}, "all methods": {"on_each_member's_sign": {"agree": 1, "disagree": 1}, "on_each_pair's_order": {"agree": 0, "disagree": 1}}, "HSE06-D3(BJ) against r²SCAN+rVV10": {"on_each_member's_sign": {"agree": 2, "disagree": 0}, "on_each_pair's_order": {"agree": 1, "disagree": 0}, "mean_difference": -0.01, "mean_absolute_difference_as_percent_of_the_mean_size": 3.0, "mean_absolute_difference_in_changes_between_members_as_percent_of_their_mean_size": 109.1}, "rev-vdW-DF2 against r²SCAN+rVV10": {"on_each_member's_sign": {"agree": 2, "disagree": 0}, "on_each_pair's_order": {"agree": 0, "disagree": 1}, "mean_difference": -0.64, "mean_absolute_difference_as_percent_of_the_mean_size": 31.9, "mean_absolute_difference_in_changes_between_members_as_percent_of_their_mean_size": 527.3}, "ωB97M-V against r²SCAN+rVV10": {"on_each_member's_sign": {"agree": 2, "disagree": 0}, "on_each_pair's_order": {"agree": 1, "disagree": 0}, "mean_difference": 0.08, "mean_absolute_difference_as_percent_of_the_mean_size": 4.0, "mean_absolute_difference_in_changes_between_members_as_percent_of_their_mean_size": 145.5}, "RPBE against r²SCAN+rVV10": {"on_each_member's_sign": {"agree": 1, "disagree": 1}, "on_each_pair's_order": {"agree": 0, "disagree": 1}, "mean_difference": -1.86, "mean_absolute_difference_as_percent_of_the_mean_size": 93.0, "mean_absolute_difference_in_changes_between_members_as_percent_of_their_mean_size": 481.8}}}, {"quantity": "the energy of the whole removal from this site, in eV", "methods_and_checks": ["A model of a step in thermal atomic layer etching. Materials and reagents are varied systematically, so this pair needn't be a known or workable etch. Each value is the energy of its equation's right side less the left, so a large positive one is a very unfavourable step. What isn't in square brackets is a gas. Each gas is the one written molecule, though some would condense or form dimers, as those of Al and Ga do strongly. Plane-wave PAW DFT, with no zero-point terms. Learned potentials proposed the structures, r²SCAN+rVV10 converged them, and any other method is a single point on those. RPBE has no dispersion term, so can put a state that dispersion binds, as it does a large adsorbed molecule, far too high. This sort of step hasn't been checked against measurements on surfaces. With two or more ligands on the atom, one search alone can miss a far lower form. "], "members": [{"member": "1", "note": "[surface] + NH₃ → [vacancy] + NiCl₂(NH₃). It starts from a rebuilt surface, 0.07 eV below the prepared one in r²SCAN+rVV10, in which the Ni atom has moved 2.9 Å and has 4 Cl as neighbours. RPBE and rev-vdW-DF2 are less sure here.", "r²SCAN+rVV10": 0.23, "HSE06-D3(BJ)": 0.16, "rev-vdW-DF2": -0.01, "ωB97M-V": 0.21}, {"member": "2", "note": "[surface] + 2 NH₃ → [vacancy] + NiCl₂(NH₃)₂. It starts from a rebuilt surface, 0.07 eV below the prepared one in r²SCAN+rVV10, in which the Ni atom has moved 2.9 Å and has 4 Cl as neighbours. In r²SCAN+rVV10 another spin of NiCl₂(NH₃)₂ lies within 0.3 eV, which the other methods didn't calculate and may prefer. The Ni ion's spin changes, on which methods differ much. RPBE and rev-vdW-DF2 are less sure here.", "r²SCAN+rVV10": -0.94, "HSE06-D3(BJ)": -0.82, "rev-vdW-DF2": -1.57, "RPBE": -1.71, "ωB97M-V": -0.81}]}, {"quantity": "the energy of the whole removal from the bulk crystal, in eV", "methods_and_checks": ["A model of a step in thermal atomic layer etching. Materials and reagents are varied systematically, so this pair needn't be a known or workable etch. Each value is the energy of its equation's right side less the left, so a large positive one is a very unfavourable step. What isn't in square brackets is a gas. Each gas is the one written molecule, though some would condense or form dimers, as those of Al and Ga do strongly. Plane-wave PAW DFT, with no zero-point terms. Learned potentials proposed the structures, r²SCAN+rVV10 converged them, and any other method is a single point on those. RPBE has no dispersion term, so can put a state that dispersion binds, as it does a large adsorbed molecule, far too high. This sort of step hasn't been checked against measurements on surfaces. With two or more ligands on the atom, one search alone can miss a far lower form. "], "members": [{"member": "1", "note": "[Ni's share of the crystal] + NH₃ → NiCl₂(NH₃).", "r²SCAN+rVV10": 1.3, "HSE06-D3(BJ)": 1.28, "rev-vdW-DF2": 0.99, "RPBE": 0.04, "ωB97M-V": 1.33}, {"member": "2", "note": "[Ni's share of the crystal] + 2 NH₃ → NiCl₂(NH₃)₂. In r²SCAN+rVV10 another spin of NiCl₂(NH₃)₂ lies within 0.3 eV, which the other methods didn't calculate and may prefer. The Ni ion's spin changes, on which methods differ much.", "r²SCAN+rVV10": 0.13, "HSE06-D3(BJ)": 0.3, "rev-vdW-DF2": -0.57, "RPBE": -0.96, "ωB97M-V": 0.32}], "agreement": {"margin": 0.03, "all methods but RPBE": {"on_each_member's_sign": {"agree": 1, "disagree": 1}, "on_each_pair's_order": {"agree": 1, "disagree": 0}}, "all methods": {"on_each_member's_sign": {"agree": 1, "disagree": 1}, "on_each_pair's_order": {"agree": 1, "disagree": 0}}, "HSE06-D3(BJ) against r²SCAN+rVV10": {"on_each_member's_sign": {"agree": 2, "disagree": 0}, "on_each_pair's_order": {"agree": 1, "disagree": 0}, "mean_difference": 0.075, "mean_absolute_difference_as_percent_of_the_mean_size": 13.3, "mean_absolute_difference_in_changes_between_members_as_percent_of_their_mean_size": 16.2}, "rev-vdW-DF2 against r²SCAN+rVV10": {"on_each_member's_sign": {"agree": 1, "disagree": 1}, "on_each_pair's_order": {"agree": 1, "disagree": 0}, "mean_difference": -0.505, "mean_absolute_difference_as_percent_of_the_mean_size": 70.6, "mean_absolute_difference_in_changes_between_members_as_percent_of_their_mean_size": 33.3}, "ωB97M-V against r²SCAN+rVV10": {"on_each_member's_sign": {"agree": 2, "disagree": 0}, "on_each_pair's_order": {"agree": 1, "disagree": 0}, "mean_difference": 0.11, "mean_absolute_difference_as_percent_of_the_mean_size": 15.4, "mean_absolute_difference_in_changes_between_members_as_percent_of_their_mean_size": 13.7}, "RPBE against r²SCAN+rVV10": {"on_each_member's_sign": {"agree": 1, "disagree": 1}, "on_each_pair's_order": {"agree": 1, "disagree": 0}, "mean_difference": -1.17, "mean_absolute_difference_as_percent_of_the_mean_size": 164.3, "mean_absolute_difference_in_changes_between_members_as_percent_of_their_mean_size": 14.5}}}]}